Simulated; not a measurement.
{"formula": "Mg3HfPt12", "space_group": "P4/mmm", "property": "Bader charges", "method": {"name": "r²SCAN, with Bader's analysis of the density", "program": "our DFT code", "known_error": "In our tests on over 100 crystals, our DFT code's and VASP's mean charges of an element differed by 0.01 e in the median, and by about 0.3 e at most, in perchlorates, where our DFT code's match a calculation with all the electrons."}, "notes": ["Sites are numbered by element in the order of the structure's list, and are given only where an element's atoms differ by 0.05 e or more.", "A Bader charge is not an oxidation state: in a salt it's usually smaller, and in an alloy it also counts how the atoms share the space.", "Our own script averages the atoms' charges, and gives any maximum of the density on a bond between two like atoms of a non-metal or metalloid to those atoms.", "Electrons between the atoms, as in an electride, count as an atom's unless the density has a maximum there.", "The values leave out spin–orbit coupling."], "structure": {"cell": {"a": 3.953, "c": 15.754}, "sites": [["Mg", "1a", 0, 0, 0], ["Mg", "2g", 0, 0, 0.2465], ["Hf", "1b", 0, 0, 0.5], ["Pt", "1c", 0.5, 0.5, 0], ["Pt", "1d", 0.5, 0.5, 0.5], ["Pt", "2h", 0.5, 0.5, 0.2482], ["Pt", "4i", 0, 0.5, 0.1238], ["Pt", "4i", 0, 0.5, 0.3731]], "relaxed_in": "r²SCAN", "starting_structure": "a guess, made by putting other elements into another crystal's structure, and relaxing or resizing it with learned potentials"}, "values": {"mean_charges_e": {"Mg": 1.66, "Hf": 2.0, "Pt": -0.58}, "charges_of_unlike_sites_e": {"Pt1": -0.54, "Pt2": -0.64, "Pt3": -0.57, "Pt4": -0.56, "Pt5": -0.6}, "mean_basin_volumes_Å3": {"Mg": 4.9, "Hf": 11.1, "Pt": 18.3}}, "ground_state": {"method": "r²SCAN", "program": "our DFT code", "energy_above_hull_meV_per_atom": 5, "magnetic_order": "none"}, "run_times": {"this_property": ["Our DFT code, r²SCAN single point with Bader charges (16 atoms, 864 k-points): 27 s on 16 vCPUs (AMD EPYC)."]}}